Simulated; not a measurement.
{"material": "R-3c Zr₃O(0001) on P-3m1 Ba₅Nb₄O₁₅(0001)", "family": "metals on semiconductors and insulators", "design": {"substrate": "Ba5Nb4O15", "film": "Zr3O", "fit": 1}, "method": "One abrupt interface between two stoichiometric slabs in vacuum, at 0 K, with the film strained to the substrate. Indices are on the axes of each space group's standard setting. Each crystal was relaxed beforehand in r²SCAN+rVV10 in VASP. The learned potential PET-MAD ranked its faces and endings, and with D3 chose the arrangement, and but for magnetic metals and some other magnets set the film's thinning and inner displacements and each slab's far face, which DFT holds as they are. r²SCAN+rVV10 in our DFT code (PAW, 480 eV, dipole correction) relaxed up to 6 Å on each side of the interface, and the same atoms of each slab alone, for up to three pairs of endings. The values are those of the pair with the highest work of separation less the cost of its two cuts, which is the potential's less what the bare slabs gain in DFT. Band edges are those of the unstrained bulk crystals in HSE06, plus any spin–orbit shift from r²SCAN in VASP, lined up by the atoms' potentials in each slab's middle, and followed to the interface along any field there.", "check_against_measurements": {"summary": "The barriers were compared with published measurements on 249 pairs, whatever face was measured and with a pair's two barriers related by its measured gap, and were 0.45 eV off for electrons and 0.53 for holes (root mean square), with the largest misses on wide gaps. Their differences between two substrates under one metal beat predicting none, though for electrons only narrowly without the gaps of over 5 eV, but those between two metals on one substrate didn't: they were 0.44 eV off against 0.38, though 70% of those measured at 0.2 eV or more had the right sign. The works were compared with those of 62 pairs, mostly from liquid drops on ceramics or glass and then raised by 28% (the median by which the solid metals' calculated surface energies exceed their liquids' measured surface tensions), and were 0.76 J/m² too high on average, most of all on nitrides, SiC and diamond, and their differences were worse than predicting none (1.04 against 0.54 J/m²). The dipole is unchecked. Where two metals' barriers were calculated to differ by 0.65 eV or more, the measured difference was typically a third of that, so a ranking of metals is the calculation's, and may not hold in real contacts. The 25 electron barriers that were calculated at 0.6 eV or less, with 1.5 eV or more for holes, were 0.5 eV too low on average. About a fifth of the library was added after this comparison: most of its magnets, ordered alloys and semimetals, every crystal of over 24 atoms, and those with Pr, Nd or a noble gas. Eleven electron barriers with those metals, seven of them Cr's, were then 0.77 eV off, or 0.43 without Cr on BN, which was 2.2 eV too low. Three more were stopped unfinished.", "properties": {"electron barrier": {"bar": "missed, with an error in a change of substrate of 0.63 eV, against a bar of 0.40 and 1.31 for predicting no change", "least_change_taken_as_resolved": "0.65 eV"}, "hole barrier": {"bar": "missed, with an error in a change of substrate of 0.80 eV, against a bar of 0.40 and 1.71 for predicting no change", "least_change_taken_as_resolved": "0.8 eV"}}, "failed": {"a barrier's change between two metals on one substrate": "an error of 0.44 eV, against a bar of 0.40 and 0.38 for predicting no change", "work of separation": "an error in a change of 1.04 J/m², against a bar of 0.45 and 0.54 for predicting no change"}}, "known_limit": "Against measurements of liquid metals on crystals with a gap, this method's works of separation did worse than predicting no change. They are those of ideal, clean faces, and can be many times the measured ones, above all on diamond, SiC and nitrides.", "warnings": ["Nothing tests how far the two crystals would react in time, or whether this interface could be grown. Other faces, endings or oxygen contents can give very different values."], "caution": "Some of these results are doubtful; see the notes after them.", "substrate": {"formula": "Ba5Nb4O15", "space_group": "P-3m1", "lattice_lengths_A": [5.789, 5.789, 11.753], "face": "(0001)", "cells_in_the_ending": 1, "outer_planes_before_relaxing": "Ba, O₃ at 0.5 Å, Nb at 1.3 Å, BaO₃ at 2.7 Å", "on_the_relaxed_bare_face": "each element's outermost atom lies at a depth of 0.0 Å for Ba, 0.3 Å for O and 1.1 Å for Nb", "hse06_gap_eV": 4.1, "r2scan_rvv10_gap_without_spin_orbit_coupling_eV": 3.18, "spin_orbit_coupling_included": true, "bare_ionisation_energy_eV": 5.95, "bare_electron_affinity_eV": 1.85}, "film": {"formula": "Zr3O", "space_group": "R-3c", "lattice_lengths_A": [5.644, 5.644, 15.541], "face": "(0001)", "cells_in_the_ending": 1, "outer_planes_before_relaxing": "Zr₃, O at 1.3 Å, Zr₃ at 2.6 Å", "on_the_relaxed_bare_face": "each element's outermost atom lies at a depth of 0.0 Å for Zr and 1.2 Å for O", "note": "The lattice lengths are the unstrained crystal's, and the bare levels the strained film's.", "bare_work_function_eV": 4.34}, "fit": "1 cell of Zr₃O(0001) on 1 of Ba₅Nb₄O₁₅(0001), with [11-20] along [11-20], in 29.0 Å² and 68 atoms; the film is strained by +2.6% and +2.6% in the plane and −1.6% along its normal", "values": {"electron_barrier_eV": 0.27, "hole_barrier_eV": 3.83, "work_of_separation_J_per_m2": 1.95, "shortest_distance_across_A": 2.23, "interface_dipole_eV": 2.23}, "standard_errors": {"electron_barrier_eV": 0.2, "hole_barrier_eV": 0.2, "interface_dipole_eV": 0.2}, "definitions": {"electron_barrier_eV": "The substrate's conduction edge less the Fermi level.", "hole_barrier_eV": "The Fermi level less the substrate's valence edge.", "work_of_separation_J_per_m2": "The energy to part the interface into two relaxed slabs, with the film still strained.", "shortest_distance_across_A": "The shortest distance between an atom of the substrate and one of the film.", "interface_dipole_eV": "How far joining raises the film's levels against the substrate's, from where a common vacuum level puts them.", "standard_errors": "Rough allowances for tied endings, a field in a slab, charge in r²SCAN's bands or a semimetal's gap on the k-mesh. They aren't statistical, and leave out the method's own error."}, "search": ["the learned potential PET-MAD, with D3's dispersion, relaxed 32 placings of 2 pairs of endings, and has a work of separation of 2.24 J/m² for this one", "Ba₅Nb₄O₁₅ ends, before relaxing and in one cell of its face, in Ba, O₃ at 0.5 Å, Nb at 1.3 Å, BaO₃ at 2.7 Å", "Zr₃O ends, before relaxing and in one cell of its face, in Zr₃, O at 1.3 Å, Zr₃ at 2.6 Å"], "other_endings": ["in the same DFT with Zr₃O ending in O, Zr₃ at 1.3 Å, O at 2.6 Å, which ranks 1.30 J/m² behind: electron barrier 0.17 eV, hole barrier 3.93 eV, dipole +1.98 eV and work of separation 0.68 J/m², with a bare work function of 3.99 eV for Zr₃O and Zr–O nearest across (its joined cell's furthest atom, of O, moved 0.71 Å; less sure, for charge in r²SCAN's own bands)"], "bonding": "shortest distance across 2.23 Å (Zr–O, the film's atom first); contacts within 1.17 times their covalent radii and 0.7 Å of both atoms' shortest: Zr–O 20.7 per nm² at 2.23–2.41 Å, Zr–Ba 3.4 per nm² at 2.83 Å, Zr–Nb 3.4 per nm² at 2.96 Å", "structure": {"cell_A": [[5.789, 0.0, 0.0], [-2.894, 5.013, 0.0], [0.0, 0.0, 48.0]], "symbols": "Ba O O O Nb Ba O O O Nb Ba O O O Nb O O O Ba Nb O O O Ba Ba O O O Nb Ba O O O Nb Ba O O O Nb O O O Ba Nb O O O Ba O Zr Zr Zr O Zr Zr Zr O Zr Zr Zr O Zr Zr Zr O Zr Zr Zr", "substrate_atoms": 48, "positions_from_the_learned_potential_A": [[0.0, 3.35, 6.79], [2.9, 3.38, 7.05], [1.41, 0.83, 7.04], [4.37, 0.81, 7.05], [-0.0, 0.0, 7.86], [2.89, 1.67, 9.1], [-0.0, 1.72, 9.36], [1.41, 4.15, 9.36], [-1.41, 4.16, 9.36], [0.0, 3.34, 10.4], [0.0, 0.0, 11.63], [4.34, 2.51, 11.63], [1.45, 2.51, 11.63], [2.89, -0.0, 11.63], [2.89, 1.67, 12.87], [2.89, 3.32, 13.9], [1.47, 0.85, 13.9], [4.32, 0.85, 13.9], [-0.0, 3.34, 14.09], [0.0, 0.0, 15.37], [-0.0, 1.65, 16.19], [1.47, 4.19, 16.19], [-1.47, 4.19, 16.19], [2.89, 1.67, 16.67], [-0.0, 3.34, 18.35], [2.89, 3.37, 18.83], [1.43, 0.82, 18.83], [4.36, 0.82, 18.83], [0.0, 0.0, 19.65], [2.89, 1.67, 20.93], [-0.0, 1.7, 21.13], [1.43, 4.17, 21.13], [-1.43, 4.17, 21.13], [-0.0, 3.34, 22.15], [0.0, 0.0, 23.39], [4.34, 2.51, 23.39], [1.45, 2.51, 23.39], [2.89, -0.0, 23.39], [2.89, 1.67, 24.53], [2.9, 3.35, 25.72], [1.44, 0.84, 25.72], [4.33, 0.83, 25.73], [0.0, 3.34, 25.77], [0.01, 0.0, 26.95], [-0.03, 1.66, 28.19], [1.49, 4.16, 28.23], [-1.46, 4.22, 28.2], [2.89, 1.68, 27.87], [4.65, 1.93, 41.21], [-0.2, 3.51, 40.22], [2.81, 1.96, 40.23], [5.52, 0.32, 40.23], [1.75, 3.6, 38.98], [3.64, 3.66, 37.76], [3.65, 0.19, 37.76], [0.85, 1.93, 37.76], [1.75, 0.27, 36.49], [2.74, 1.89, 35.22], [-0.15, 0.31, 35.22], [-0.24, 3.61, 35.22], [4.61, 1.93, 33.98], [0.61, 2.02, 32.63], [-2.06, 3.69, 32.7], [3.81, 0.15, 32.68], [1.77, 3.62, 31.36], [5.73, 0.07, 29.83], [-0.02, 3.43, 29.63], [2.8, 1.84, 30.71]], "relaxed_positions_A": [[0.0, 3.35, 6.79], [2.9, 3.38, 7.05], [1.41, 0.83, 7.04], [4.37, 0.81, 7.05], [-0.0, 0.0, 7.86], [2.89, 1.67, 9.1], [-0.0, 1.72, 9.36], [1.41, 4.15, 9.36], [-1.41, 4.16, 9.36], [0.0, 3.34, 10.4], [0.0, 0.0, 11.63], [4.34, 2.51, 11.63], [1.45, 2.51, 11.63], [2.89, 0.0, 11.63], [2.89, 1.67, 12.87], [2.89, 3.32, 13.9], [1.47, 0.85, 13.9], [4.32, 0.85, 13.9], [0.0, 3.34, 14.09], [0.0, 0.0, 15.37], [0.0, 1.65, 16.19], [1.47, 4.19, 16.19], [-1.47, 4.19, 16.19], [2.89, 1.67, 16.67], [0.0, 3.34, 18.35], [2.89, 3.37, 18.83], [1.43, 0.82, 18.83], [4.36, 0.82, 18.83], [0.0, 0.0, 19.65], [2.89, 1.67, 20.93], [0.0, 1.7, 21.13], [1.43, 4.17, 21.13], [-1.43, 4.17, 21.13], [0.0, 3.34, 22.15], [0.0, 0.0, 23.39], [4.34, 2.51, 23.39], [1.45, 2.51, 23.39], [2.89, 0.0, 23.39], [2.89, 1.67, 24.53], [2.9, 3.35, 25.72], [1.44, 0.84, 25.71], [4.34, 0.82, 25.72], [0.01, 3.34, 25.79], [0.01, 0.0, 26.94], [-0.01, 1.64, 28.17], [1.53, 4.2, 28.24], [-1.46, 4.23, 28.17], [2.93, 1.67, 27.89], [4.61, 1.93, 41.19], [-0.23, 3.51, 40.2], [2.78, 1.96, 40.2], [5.49, 0.32, 40.21], [1.72, 3.6, 38.96], [3.6, 3.66, 37.73], [3.61, 0.19, 37.73], [0.82, 1.93, 37.74], [1.72, 0.27, 36.47], [2.71, 1.89, 35.19], [-0.18, 0.31, 35.19], [-0.27, 3.61, 35.2], [4.58, 1.93, 33.95], [0.6, 2.05, 32.62], [-2.1, 3.7, 32.69], [3.78, 0.19, 32.65], [1.73, 3.62, 31.33], [5.8, 0.1, 29.9], [-0.0, 3.41, 29.65], [2.78, 1.83, 30.71]], "largest_force_eV_per_A": 0.05}, "notes_on_the_results": {"warnings": ["The Fermi level has reached r²SCAN's own conduction band, whose carriers hold it back, so the barriers are less sure. The edges are read just behind the relaxed atoms."]}, "run_times": ["structure search with the learned potential PET-MAD and D3 (68 atoms): 148 s on 16 vCPUs (AMD EPYC).", "r²SCAN+rVV10 potentials and edges of a bulk crystal in our DFT code (24 atoms): 6 s on 16 vCPUs (AMD EPYC).", "HSE06 band edges of a bulk crystal in our DFT code (24 atoms): 9 s on 60 vCPUs (AMD EPYC).", "r²SCAN+rVV10 relaxation of a slab in our DFT code, 5 runs (20 to 68 atoms): 40 to 186 s each on 16 vCPUs (AMD EPYC).", "r²SCAN+rVV10 single point of a slab in our DFT code, 5 runs (20 to 68 atoms): 12 to 120 s each on 16 vCPUs (AMD EPYC, Intel Xeon)."]}